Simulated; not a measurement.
{"property": "how strain changes a point defect's energies", "host": "silicon", "formula": "Si", "defect": "Cr on a site of Si", "symbol": "Cr_Si", "method": "Plane-wave PAW DFT, in a supercell of 256 sites with one k-point away from Γ, Gaussian smearing of 0.01 eV and no symmetry, at 0 K and without vibrations, dispersion or spin–orbit coupling. Each charge starts from its own lowest site, structure and spin, which a search of many sites, rebonded shapes and random moves had found in r²SCAN and HSE06, without strain. HSE06 relaxed the atoms to 0.005 eV/Å without strain, and to 0.01 at each strain of the series. DD-r²SCAN and r²SCAN each moved the atoms again, without strain. Each method has its own lattice and elastic constants, and its cutoff's middle is 390 eV in HSE06, 570 eV in DD-r²SCAN and 570 eV in r²SCAN. DD-r²SCAN is a dielectric-dependent global hybrid on r²SCAN, whose 8.5% of exact exchange is the inverse of r²SCAN's optical permittivity. G₀W₀ gives only the slope of the host's gap, on r²SCAN's orbitals and lattice and among 6×6×6 k-points, and warned that its gap or screening isn't converged. Each relaxed cell was searched for lower electronic states, with an open shell's net spin held. A strained one starts from the unstrained structure and magnetic order, so another form may come lower under strain. Dipoles come from the stress less the perfect supercell's, averaged over the defect's own symmetry. Charged formation energies have Kumagai and Oba's correction, with r²SCAN's static permittivity and its slope in the strain. Their dipoles take the band edge's own slope, in place of the program's estimated offset.", "known_error": "Against measurements, and as a share of their mean size, HSE06 missed the volumes of 12 dopants in Si, Ge, GaAs and diamond by 20% on average, the pressure shifts of 16 levels in Si, Ge, GaAs and InP by 19%, and the traceless dipoles of 6 defects in Si and diamond by 26%, with every clear sign right. Most of those levels' shifts are largely the band's own. No other host was checked, and so no oxide or nitride.", "definitions": "Strain and stress are positive in tension. The conventional cell's a lies along x and its b in the plane of x and y, and tensors are listed as xx, yy, zz, yz, xz and xy. The elastic dipole is minus the formation energy's slope in the strain, with the atoms' chemical potentials fixed. The relaxation volume is that energy's slope in the pressure, where 1 Å³ is 6.24 meV/GPa. It's the crystal's change of volume at a fixed number of sites. An atom's listed neighbours are only its nearest, and may leave out bonds that are over about a tenth longer. A charged defect's values depend on where its electrons go, and have the Fermi level tied to the valence band's top unless they name the conduction band. Where a strain splits either edge, dipoles and slopes take its mean, while the series takes the highest valence state and the lowest conduction one. Under biaxial strain the crystal is a film on the named plane with a free face, and under uniaxial stress a bar along the named direction with free sides, both by linear elasticity. Slopes are for the printed orientation under each equivalent plane or direction. The series takes at each sign the one that lowers the energy most, as if the defect could turn. Each charge is oriented and turned by itself, so the difference of two charges' printed slopes needn't be a level's.", "notes": [], "host_crystal": {"space_group": "Fd-3m", "a_b_c_Å": {"HSE06": [5.439, 5.439, 5.439], "DD-r²SCAN": [5.438, 5.438, 5.438], "r²SCAN": [5.444, 5.444, 5.444]}, "volume_per_atom_Å3": {"HSE06": 20.11, "DD-r²SCAN": 20.1, "r²SCAN": 20.17}, "bulk_modulus_GPa": {"HSE06": 98, "DD-r²SCAN": 99, "r²SCAN": 97}, "elastic_constants_in_HSE06_GPa": {"C11": 169, "C12": 63, "C44": 81}, "band_gap_eV": {"HSE06": 1.14, "DD-r²SCAN": 1.13, "r²SCAN": 0.77}, "gap_under_pressure_meV_per_GPa": {"HSE06": -17.8, "DD-r²SCAN": -17.0, "r²SCAN": -17.7, "G₀W₀": -15.4}, "dipole_to_add_per_unit_charge_for_the_conduction_band_in_HSE06_eV": [-1.7, -1.7, -1.7, 0.0, 0.0, 0.0]}, "states": [{"charge": 0, "net_spin_μB": 2, "structure_in_HSE06": {"point_group_within_0.04_Å": "-43m", "in_words": "One Cr has 4 Si at 2.44 Å, and lies on a site of Si, which in the perfect crystal has 4 neighbours at a mean 2.35 Å. The largest moments, in μB, are 3.17 on Cr, -0.14 on Si, -0.14 on Si and -0.14 on Si.", "nearest_atoms_Å": ["Cr 0.00 0.00 0.00", "Si 1.41 1.41 1.41", "Si 1.41 -1.41 -1.41", "Si -1.41 1.41 -1.41", "Si -1.41 -1.41 1.41"]}, "Bader_charges_and_volumes_in_HSE06": "Cr +0.64 e and 16.2 Å³", "elastic_dipole_eV": {"HSE06": [3.1, 3.1, 3.1, 0.0, 0.0, 0.0], "DD-r²SCAN": [2.7, 2.7, 2.7, 0.0, 0.0, 0.0], "r²SCAN": [2.1, 2.1, 2.1, 0.0, 0.0, 0.0]}, "relaxation_volume_Å3": {"HSE06": 5.0, "DD-r²SCAN": 4.3, "r²SCAN": 3.4}, "slopes_of_the_formation_energy": {"meV_per_%_of_biaxial_strain": {"(0 0 1), (0 1 0), (1 0 0)": {"HSE06": -39, "DD-r²SCAN": -34, "r²SCAN": -26}}, "meV_per_%_of_strain_under_uniaxial_stress": {"[1 1 0], [1 -1 0], [1 0 -1], [0 1 1], [1 0 1], [0 1 -1]": {"HSE06": -18, "DD-r²SCAN": -16, "r²SCAN": -12}}}}, {"charge": -1, "net_spin_μB": 3, "structure_in_HSE06": {"point_group_within_0.04_Å": "mm2", "in_words": "One Cr has 4 Si at 2.41 to 2.44 Å, and lies 0.20 Å from a site of Si, which in the perfect crystal has 4 neighbours at a mean 2.35 Å. The largest moments, in μB, are 3.32 on Cr.", "nearest_atoms_Å": ["Cr 0.00 0.00 0.00", "Si 1.16 1.50 -1.50", "Si 1.16 -1.50 1.50", "Si -1.54 1.33 1.34", "Si -1.54 -1.34 -1.34"]}, "elastic_dipole_eV": {"HSE06": [0.2, 4.0, 4.0, -4.8, 0.0, 0.0], "DD-r²SCAN": [-0.1, 3.7, 3.7, -4.7, 0.0, 0.0], "r²SCAN": [-0.5, 3.1, 3.1, -4.4, 0.0, 0.0]}, "relaxation_volume_Å3": {"HSE06": 4.4, "DD-r²SCAN": 3.9, "r²SCAN": 3.2}, "relaxation_volume_with_the_Fermi_level_at_the_conduction_band_Å3": {"HSE06": 7.3, "DD-r²SCAN": 6.6, "r²SCAN": 6.0}, "slopes_of_the_formation_energy": {"meV_per_%_of_biaxial_strain": {"(0 0 1), (0 1 0)": {"HSE06": -12, "DD-r²SCAN": -9, "r²SCAN": -3}, "(1 0 0)": {"HSE06": -79, "DD-r²SCAN": -74, "r²SCAN": -66}}, "meV_per_%_of_strain_under_uniaxial_stress": {"[1 1 0], [1 -1 0], [1 0 -1], [1 0 1]": {"HSE06": -6, "DD-r²SCAN": -4, "r²SCAN": -2}, "[0 1 1]": {"HSE06": 14, "DD-r²SCAN": 15, "r²SCAN": 16}, "[0 1 -1]": {"HSE06": -88, "DD-r²SCAN": -84, "r²SCAN": -78}}}}], "levels": [{"transition": "(0/-1)", "notes": ["In r²SCAN it lies outside the gap."], "above_the_valence_band_eV": {"HSE06": 0.89, "DD-r²SCAN": 0.92, "r²SCAN": 0.79}, "growth_of_its_distance_from_the_valence_band_meV_per_GPa": {"HSE06": -4, "DD-r²SCAN": -3, "r²SCAN": -2}, "growth_of_its_distance_from_the_conduction_band_meV_per_GPa": {"HSE06": -14, "DD-r²SCAN": -14, "r²SCAN": -16}}], "agreement_of_the_methods": "Each of the defect's volumes and slopes has 3 methods. Of the 10 that aren't close to zero, they agree on every sign, and their range is a median 23% of the largest size.", "series_in_HSE06": {"hydrostatic_pressure": {"volume_change_%": [-1.5, 0.0, 1.5], "pressure_GPa": [1.52, 0.0, -1.42], "band_gap_eV": [1.109, 1.136, 1.162], "charge_0": {"change_in_formation_energy_meV": [46, 0, -47], "mean_distance_from_Cr_to_its_4_nearest_Si_Å": [2.427, 2.442, 2.457]}, "charge_-1": {"change_in_formation_energy_meV": [39, 0, -43], "mean_distance_from_Cr_to_its_4_nearest_Si_Å": [2.411, 2.425, 2.439]}, "(0/-1)_above_the_valence_band_eV": [0.88, 0.887, 0.891]}, "biaxial_strain_on_(0 0 1)_unless_another_is_named": {"strain_%": [-2.0, -1.0, 0.0, 1.0, 2.0], "stress_GPa": [-3.92, -1.9, 0.0, 1.8, 3.49], "volume_change_per_unit_strain": 1.26, "band_gap_eV": [0.89, 1.015, 1.136, 0.965, 0.799], "rise_of_the_valence_top_beyond_its_mean_slope_meV": [97, 46, 0, 86, 169], "what_spin–orbit_coupling_would_add_to_that_rise_meV": [0, 0, 0, -14, -16], "charge_0": {"change_in_formation_energy_meV": [46, 31, 0, -46, -104], "mean_distance_from_Cr_to_its_4_nearest_Si_Å": [2.418, 2.43, 2.442, 2.455, 2.468]}, "charge_-1": {"plane": ["(0 0 1)", "(0 0 1)", null, "(1 0 0)", "(1 0 0)"], "change_in_formation_energy_meV": [-182, -66, 0, -170, -346], "mean_distance_from_Cr_to_its_4_nearest_Si_Å": [2.402, 2.414, 2.425, 2.436, 2.448]}, "(0/-1)_above_the_valence_band_eV": [0.659, 0.79, 0.887, 0.763, 0.644]}, "uniaxial_stress_along_[1 1 0]_unless_another_is_named": {"strain_%": [-1.0, 0.0, 1.0], "stress_GPa": [-1.76, 0.0, 1.7], "volume_change_per_unit_strain": 0.59, "band_gap_eV": [1.027, 1.136, 1.048], "rise_of_the_valence_top_beyond_its_mean_slope_meV": [74, 0, 40], "what_spin–orbit_coupling_would_add_to_that_rise_meV": [-13, 0, -5], "charge_0": {"change_in_formation_energy_meV": [14, 0, -22], "mean_distance_from_Cr_to_its_4_nearest_Si_Å": [2.436, 2.442, 2.448]}, "charge_-1": {"direction": ["[0 1 1]", null, "[0 1 -1]"], "change_in_formation_energy_meV": [-93, 0, -128], "mean_distance_from_Cr_to_its_4_nearest_Si_Å": [2.419, 2.425, 2.429]}, "(0/-1)_above_the_valence_band_eV": [0.78, 0.887, 0.781]}}, "run_times": ["HSE06 relaxation and search for lower states of the perfect supercell, in the DFT code (256 atoms): 30 s on one H200.", "HSE06 relaxation and search for lower states, in the DFT code, 2 runs (256 atoms): 40 to 68 s each on one H200.", "HSE06 relaxations and searches for lower states under strain of the perfect supercell, in the DFT code, 2 runs (256 atoms): 59 to 105 s each on one H100.", "HSE06 relaxations and searches for lower states under strain of the perfect supercell, in the DFT code, 4 runs (256 atoms): 60 to 110 s each on one H200.", "HSE06 relaxations and searches for lower states under strain, in the DFT code, 2 runs (256 atoms): 259 to 304 s each on one H200.", "DD-r²SCAN relaxation and search for lower states of the perfect supercell, in the DFT code (256 atoms): 62 s on one H200.", "DD-r²SCAN relaxation and search for lower states, in the DFT code (256 atoms): 75 s on one H200.", "DD-r²SCAN relaxation and search for lower states, in the DFT code (256 atoms): 82 s on one H100.", "r²SCAN relaxation and search for lower states of the perfect supercell, in the DFT code (256 atoms): 229 s on 16 vCPUs (AMD EPYC).", "r²SCAN relaxation and search for lower states, in the DFT code, 2 runs (256 atoms): 488 to 505 s each on 16 vCPUs (AMD EPYC)."]}